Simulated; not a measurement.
{"property": "nucleation of a metal on a surface: a small cluster, flat against heaped", "metal": "Nb", "atoms": 3, "substrate": "bare WC(0001), ending in W", "series": ["Nb clusters on bare WC(0001), ending in W, by the number of atoms", "Clusters of 3 atoms on bare WC(0001), ending in W, by the metal", "Clusters of 3 Nb atoms, by the substrate"], "slab": "The slab was cut from the bulk crystal, with 7 atomic layers, and W outermost on both sides. The lowest 3 are held at the bulk's places. Its cell has 84 atoms.", "method": "Plane-wave PAW DFT, with a dipole correction, a 3×3 k-mesh and 0.15 eV of Gaussian smearing, from which the energies are extrapolated to none. r²SCAN+rVV10 (cutoff 450 eV) chose the structures. RPBE (420 eV) and PBEsol (420 eV) relaxed those again wherever they give a value, with no wider search. All are on r²SCAN+rVV10's lattice. In the DFT code each final energy had a search for lower electronic states with collinear spins, which doesn't try every magnetic order. There is no spin–orbit, zero-point or thermal term, and no vibrations were calculated. The free atom is in each method's lowest state, which needn't be the real atom's.", "search": "The learned potentials PET-MAD-S v1.6.0 and PET-OMat-S v1.0.0 (with D3) and a third one relaxed 370 random, grown and altered starts, and any that split or came within 4.3 Å of its periodic image was dropped. r²SCAN+rVV10 at 450 eV on a 2×2 k-mesh shifted off Γ began to relax 10 of their low structures, and went on with 5, of which 2 had the full settings. A potential also chose some of the relaxations' steps, but every structure here ends on DFT's own forces (at most 0.06 eV/Å, or 0.08 in the other relaxed methods).", "definitions": "A cluster is heaped if an atom sits on top of others, or stands over 1.2 Å above one and clearly further from the slab, so an upright one counts. Any other is called flat, and can be tilted, puckered or even three-dimensional. Either may be a saddle. One under which a bond of the slab has parted counts apart, as reacted. Reactions, alloying and defects weren't searched for. But for their difference, the energies are of the lower of flat and heaped, and a positive binding is a gain.", "known_errors": "This method missed our own marks against measurements. In r²SCAN+rVV10, dimers' binding on metals had a median error of 47% (0.09 eV; always guessing the measured median gives 34%), too strong in 6 of 14, with the right sign in 10 of 11 changes over 0.1 eV. Lone atoms' binding, nearly all on metals, had a median error of 26% (0.53 eV; always guessing the measured median gives 15%), too strong in 21 of 26, with the right sign in 48 of 62 changes over 0.1 eV. Whether the flat cluster of six is the lower gave the observed wetting in 50 of 59 pairs, and wrongly said 'wets' in 9 and 'does not wet' in 0, while guessing that metals alone are wetted gets 50. No nitride, silica or passivated face was among these. A search of twice the effort from another seed, on 25 random pairs of this sort, ended over 0.1 eV lower for 8 of 129 structures and as much higher for 1 (by at most 1.2 eV, or 11% of that one's binding against free atoms). It found 6 forms that the first hadn't, and missed 3. With a denser mesh (and a metal one layer thicker) or a wider sheet, the binding per atom of 12 clusters of four against free atoms moved by at most 0.09 eV (2%). Heaped less flat moved by at most 0.11 eV (10% of its mean size), but for one case whose new search missed the lowest heap, by 2.0 eV.", "doubts": ["Some of these results are doubtful; see the notes after them."], "energies_eV": {"binding per atom, against lone adatoms": {"r²SCAN+rVV10": 0.31, "RPBE": 0.38, "PBEsol": 0.47}, "binding of the last atom, against a lone adatom": {"r²SCAN+rVV10": 0.54, "RPBE": 0.62, "PBEsol": 0.73}, "energy per atom over the bulk metal": {"r²SCAN+rVV10": 0.66, "RPBE": 0.65, "PBEsol": 0.75}, "binding per atom, against free atoms": {"r²SCAN+rVV10": 6.1, "RPBE": 5.73, "PBEsol": 6.95}}, "agreement_on_the_sign": {"binding per atom, against lone adatoms": "all 3 methods agree"}, "forms_not_found": {"heaped": "Of the heaped structures that r²SCAN+rVV10 followed, 1 became flat."}, "structures_in_r²SCAN+rVV10": {"surface_cell_ang": [[10.07, 0.0], [-5.04, 8.72]], "flat": {"shape": "planar", "raised_atoms": 0, "distances_between_neighbours_ang": [2.38, 2.94, 2.99], "each_atom's_nearest_in_the_slab_ang": ["W 2.64, W 2.65", "W 2.66, W 2.71, W 3.00", "W 2.49, W 2.67"], "heights_over_the_clean_slab's_highest_atom_but_H_ang": [2.22, 2.2, 2.06], "largest_move_of_a_slab_atom_but_H_ang": 0.06, "bader_charge_e": 0.65, "atoms'_Hirshfeld_moments_muB": [0.0, 0.0, 0.0], "moment_of_the_cell_muB": 0.0, "work_function_eV": 3.41, "binding_within_the_cluster_lifted_off_and_frozen_eV": 5.58, "binding_of_that_frozen_cluster_to_the_slab_eV": 12.72, "distance_to_its_periodic_image_ang": 7.2, "atoms_from_its_middle_ang": ["Nb -0.81 -1.23 0.06", "Nb 1.44 -0.47 0.04", "Nb -0.62 1.70 -0.10"], "nearest_slab_atoms_ang": ["W 0.32 0.65 -2.16", "W 0.32 -2.23 -2.11", "W -2.22 -0.73 -2.12", "W 2.88 -0.77 -2.17", "W -2.26 2.17 -2.16", "W 0.30 3.60 -2.12"]}}, "lone_adatom": {"binding_against_the_free_atom_eV": {"r²SCAN+rVV10": 5.79, "RPBE": 5.35, "PBEsol": 6.48}, "in_r²SCAN+rVV10": {"each_atom's_nearest_in_the_slab_ang": ["W 2.61, W 2.61, W 2.61"], "heights_over_the_clean_slab's_highest_atom_but_H_ang": [1.98], "largest_move_of_a_slab_atom_but_H_ang": 0.03, "bader_charge_e": 0.43, "atoms'_Hirshfeld_moments_muB": [0.0], "moment_of_the_cell_muB": 0.0, "work_function_eV": 4.1}}, "free_atom's_unpaired_electrons": {"r²SCAN+rVV10": 5.0, "RPBE": 5.0, "PBEsol": 5.0}, "bulk_metal_cohesive_energy_eV": {"r²SCAN+rVV10": 6.76, "RPBE": 6.39, "PBEsol": 7.7}, "clean_slab_in_r²SCAN+rVV10": {"work_function_eV": 5.18}, "other_runs": "Those of the lone adatom, the clean slab and the other references are in this pair's record of two atoms, and each smaller cluster's in its own.", "notes_on_the_results": {"doubts": ["The program questioned the state or energy of the free atom in PBEsol (fractionally_occupied_shell)."]}, "run_times": ["relaxations with a learned potential, and not DFT, 3 runs (87 atoms): 2 to 16 s each on one shared H100.", "search for a cluster's structures on the learned potential PET-MAD-S v1.6.0 (87 atoms): 459 s on 8 vCPUs (AMD EPYC).", "search for a cluster's structures on the learned potential PET-OMat-S v1.0.0 (87 atoms): 313 s on 8 vCPUs (Intel Xeon).", "r²SCAN+rVV10 points of a first look at a cluster, in the DFT code, 5 runs (87 atoms): 10 to 14 s each on one H100.", "r²SCAN+rVV10 points of a first look at a cluster (first steps chosen on PET-MAD-S v1.6.0, corrected to them), in the DFT code, 3 runs (87 atoms): 18 to 23 s each on one H100.", "r²SCAN+rVV10 points of a first look at a cluster (first steps chosen on PET-OMat-S v1.0.0, corrected to them), in the DFT code, 2 runs (87 atoms): 16 to 18 s each on one H100.", "r²SCAN+rVV10 points that relax a cluster (first steps chosen on PET-MAD-S v1.6.0, corrected to them), in the DFT code (87 atoms): 25 s on one H100.", "r²SCAN+rVV10 points that relax a cluster (first steps chosen on PET-OMat-S v1.0.0, corrected to them), in the DFT code, 2 runs (87 atoms): 26 to 40 s each on one H100.", "r²SCAN+rVV10 points that relax a cluster, with the search for lower states (first steps chosen on PET-MAD-S v1.6.0, corrected to them), in the DFT code (87 atoms): 56 s on one H100.", "r²SCAN+rVV10 points that relax a cluster, with the search for lower states, in the DFT code (87 atoms): 75 s on one H100.", "RPBE points that relax a cluster, with the search for lower states, in the DFT code (87 atoms): 27 s on one H100.", "PBEsol points that relax a cluster, with the search for lower states, in the DFT code (87 atoms): 26 s on one H100.", "r²SCAN+rVV10 single points of a cluster lifted off its slab, with the search for lower states, in the DFT code (3 atoms): 20 s on one H100."]}